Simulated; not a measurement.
{"formula": "Ba5Ir2O9", "space_group": "P321", "property": "Bader charges", "method": {"name": "r²SCAN, with Bader's analysis of the density", "program": "our DFT code", "known_error": "In our tests on over 100 crystals, our DFT code's and VASP's mean charges of an element differed by 0.01 e in the median, and by about 0.3 e at most, in perchlorates, where our DFT code's match a calculation with all the electrons."}, "notes": ["Sites are numbered by element in the order of the structure's list, and are given only where an element's atoms differ by 0.05 e or more.", "A Bader charge is not an oxidation state: in a salt it's usually smaller, and in an alloy it also counts how the atoms share the space.", "Our own script averages the atoms' charges, and gives any maximum of the density on a bond between two like atoms of a non-metal or metalloid to those atoms.", "The values leave out spin–orbit coupling."], "caution": "The crystal's structure or ground state is in some doubt; see the notes after the results.", "structure": {"cell": {"a": 10.173, "c": 8.882}, "sites": [["Ba", "1a", 0, 0, 0], ["Ba", "2d", "1/3", "2/3", 0.2463], ["Ba", "3e", 0.6342, 0, 0], ["Ba", "3f", 0.6717, 0, 0.5], ["Ba", "6g", 0.0335, 0.3371, 0.7351], ["Ir", "2c", 0, 0, 0.3598], ["Ir", "2d", "1/3", "2/3", 0.6052], ["Ir", "2d", "1/3", "2/3", 0.8854], ["O", "3f", 0.1596, 0, 0.5], ["O", "6g", 0.0076, 0.8402, 0.2272], ["O", "6g", 0.1604, 0.6503, 0.7455], ["O", "6g", 0.1802, 0.4966, 0.0182], ["O", "6g", 0.1816, 0.5028, 0.4724]], "relaxed_in": "r²SCAN", "starting_structure": "a guess, made by putting other elements into another crystal's structure, and relaxing or resizing it with learned potentials"}, "values": {"mean_charges_e": {"Ba": 1.55, "Ir": 1.57, "O": -1.21}, "charges_of_unlike_sites_e": {"Ba1": 1.48, "Ba2": 1.46, "Ba3": 1.56, "Ba4": 1.58, "Ba5": 1.57, "Ir1": 1.58, "Ir2": 1.59, "Ir3": 1.53, "O1": -1.12, "O2": -1.26, "O3": -1.16, "O4": -1.24, "O5": -1.22}, "mean_basin_volumes_Å3": {"Ba": 23.8, "Ir": 11.8, "O": 13.7}}, "ground_state": {"method": "r²SCAN", "program": "our DFT code", "energy_above_hull_meV_per_atom": 0, "magnetic_order": "none"}, "notes_on_the_results": {"notes": ["The remaining notes are on the crystal's structure and ground state.", "The ground state's band edges weren't searched for again with spin–orbit coupling, so its gap with that may be too wide.", "In r²SCAN, a gap as narrow as this crystal's is often half the real one, or less."]}, "run_times": {"this_property": ["Our DFT code, r²SCAN single point with Bader charges (48 atoms, 80 k-points): 66 s on 16 vCPUs (Intel Xeon)."]}}